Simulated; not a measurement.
{"material": "P-3m1 Zr₅Te₆(10-11) on Pa-3 PtAs₂(100)", "family": "metals on semiconductors and insulators", "design": {"substrate": "PtAs2", "film": "Zr5Te6", "fit": 1}, "method": "One abrupt interface between two stoichiometric slabs in vacuum, at 0 K, with the film strained to the substrate. Indices are on the axes of each space group's standard setting. Each crystal was relaxed beforehand in r²SCAN+rVV10 in VASP. The learned potential PET-MAD ranked its faces and endings, and with D3 chose the arrangement, and but for magnetic metals and some other magnets set the film's thinning and inner displacements and each slab's far face, which DFT holds as they are. r²SCAN+rVV10 in our DFT code (PAW, 480 eV, dipole correction) relaxed up to 6 Å on each side of the interface, and the same atoms of each slab alone, for up to three pairs of endings. The values are those of the pair with the highest work of separation less the cost of its two cuts, which is the potential's less what the bare slabs gain in DFT. Band edges are those of the unstrained bulk crystals in HSE06, plus any spin–orbit shift, lined up by the atoms' potentials in each slab's middle, and followed to the interface along any field there. The spin–orbit shifts of PtAs₂ are from r²SCAN in VASP.", "check_against_measurements": {"summary": "The barriers were compared with published measurements on 249 pairs, whatever face was measured and with a pair's two barriers related by its measured gap, and were 0.45 eV off for electrons and 0.53 for holes (root mean square), with the largest misses on wide gaps. Their differences between two substrates under one metal beat predicting none, though for electrons only narrowly without the gaps of over 5 eV, but those between two metals on one substrate didn't: they were 0.44 eV off against 0.38, though 70% of those measured at 0.2 eV or more had the right sign. The works were compared with those of 62 pairs, mostly from liquid drops on ceramics or glass and then raised by 28% (the median by which the solid metals' calculated surface energies exceed their liquids' measured surface tensions), and were 0.76 J/m² too high on average, most of all on nitrides, SiC and diamond, and their differences were worse than predicting none (1.04 against 0.54 J/m²). The dipole is unchecked. Where two metals' barriers were calculated to differ by 0.65 eV or more, the measured difference was typically a third of that, so a ranking of metals is the calculation's, and may not hold in real contacts. The 25 electron barriers that were calculated at 0.6 eV or less, with 1.5 eV or more for holes, were 0.5 eV too low on average. About a fifth of the library was added after this comparison: most of its magnets, ordered alloys and semimetals, every crystal of over 24 atoms, and those with Pr, Nd or a noble gas. Eleven electron barriers with those metals, seven of them Cr's, were then 0.77 eV off, or 0.43 without Cr on BN, which was 2.2 eV too low. Three more were stopped unfinished.", "properties": {"electron barrier": {"bar": "missed, with an error in a change of substrate of 0.63 eV, against a bar of 0.40 and 1.31 for predicting no change", "least_change_taken_as_resolved": "0.65 eV"}, "hole barrier": {"bar": "missed, with an error in a change of substrate of 0.80 eV, against a bar of 0.40 and 1.71 for predicting no change", "least_change_taken_as_resolved": "0.8 eV"}}, "failed": {"a barrier's change between two metals on one substrate": "an error of 0.44 eV, against a bar of 0.40 and 0.38 for predicting no change", "work of separation": "an error in a change of 1.04 J/m², against a bar of 0.45 and 0.54 for predicting no change"}}, "known_limit": "Against measurements of liquid metals on crystals with a gap, this method's works of separation did worse than predicting no change. They are those of ideal, clean faces, and can be many times the measured ones, above all on diamond, SiC and nitrides.", "warnings": ["Only those faces of Zr₅Te₆ that have small cells were tried, so it may have one of lower energy.", "Nothing tests how far the two crystals would react in time, or whether this interface could be grown. Other faces, endings or oxygen contents can give very different values."], "caution": "Some of these results are doubtful; see the notes after them.", "substrate": {"formula": "PtAs2", "space_group": "Pa-3", "lattice_lengths_A": [5.996, 5.996, 5.996], "face": "(100)", "cells_in_the_ending": 1, "outer_planes_before_relaxing": "As₂, Pt₂ at 0.7 Å, As₂ at 1.4 Å, As₂ at 3.0 Å", "on_the_relaxed_bare_face": "each element's outermost atom lies at a depth of 0.0 Å for As and 0.8 Å for Pt", "hse06_gap_eV": 0.64, "r2scan_rvv10_gap_without_spin_orbit_coupling_eV": 0.44, "spin_orbit_coupling_included": true, "bare_ionisation_energy_eV": 5.55, "bare_electron_affinity_eV": 4.91}, "film": {"formula": "Zr5Te6", "space_group": "P-3m1", "lattice_lengths_A": [11.77, 11.77, 7.124], "face": "(10-11)", "cells_in_the_ending": 1, "outer_planes_before_relaxing": "ZrTe₂, Te at 0.4 Å, Zr₂ at 1.4 Å, Te₅ at 1.9 Å (the cut goes through a plane of Zr₂Te₄, and leaves it partly filled, with ZrTe₂)", "on_the_relaxed_bare_face": "each element's outermost atom lies at a depth of 0.0 Å for Te and 0.8 Å for Zr", "note": "The lattice lengths are the unstrained crystal's, and the bare levels the strained film's.", "bare_work_function_eV": 4.13}, "fit": "1 cell of Zr₅Te₆(10-11) on 4 of PtAs₂(100), with [1-210] along [010], in 143.8 Å² and 258 atoms; the film is strained by +1.9% and −3.6% in the plane and +0.0% along its normal", "values": {"electron_barrier_eV": 0.25, "hole_barrier_eV": 0.39, "work_of_separation_J_per_m2": 1.11, "shortest_distance_across_A": 2.54, "interface_dipole_eV": -1.03}, "standard_errors": {}, "definitions": {"electron_barrier_eV": "The substrate's conduction edge less the Fermi level.", "hole_barrier_eV": "The Fermi level less the substrate's valence edge.", "work_of_separation_J_per_m2": "The energy to part the interface into two relaxed slabs, with the film still strained.", "shortest_distance_across_A": "The shortest distance between an atom of the substrate and one of the film.", "interface_dipole_eV": "How far joining raises the film's levels against the substrate's, from where a common vacuum level puts them."}, "search": ["the learned potential PET-MAD, with D3's dispersion, relaxed 32 placings, and has a work of separation of 1.31 J/m² for this one", "PtAs₂ ends, before relaxing and in one cell of its face, in As₂, Pt₂ at 0.7 Å, As₂ at 1.4 Å, As₂ at 3.0 Å", "Zr₅Te₆ ends, before relaxing and in one cell of its face, in ZrTe₂, Te at 0.4 Å, Zr₂ at 1.4 Å, Te₅ at 1.9 Å (the cut goes through a plane of Zr₂Te₄, and leaves it partly filled, with ZrTe₂)"], "other_endings": [], "bonding": "shortest distance across 2.54 Å (Zr–As, the film's atom first); contacts within 1.17 times their covalent radii and 0.7 Å of both atoms' shortest: Zr–As 6.3 per nm² at 2.54–3.11 Å, Te–Pt 2.1 per nm² at 2.63–2.85 Å, Zr–Pt 2.1 per nm² at 2.67–3.03 Å, Te–As 0.7 per nm² at 3.00 Å", "structure": {"cell_A": [[-11.992, 0.0, 0.0], [-5.996, -11.992, 0.0], [0.0, 0.0, 50.4]], "symbols": "As As Pt Pt As As As As Pt Pt As As As As Pt Pt As As As As Pt Pt As As As As Pt Pt As As As As Pt Pt As As As As Pt Pt As As As As Pt Pt As As As As Pt Pt As As As As Pt Pt As As As As Pt Pt As As As As Pt Pt As As As As Pt Pt As As As As Pt Pt As As As As Pt Pt As As As As Pt Pt As As As As Pt Pt As As As As Pt Pt As As As As Pt Pt As As As As Pt Pt As As As As Pt Pt As As As As Pt Pt As As As As Pt Pt As As As As Pt Pt As As As As Pt Pt As As As As Pt Pt As As As As Pt Pt As As As As Pt Pt As As As As Pt Pt As As As As Pt Pt As As As As Pt Pt As As As As Pt Pt As As Te Te Zr Te Zr Zr Te Te Te Te Te Zr Zr Zr Te Zr Zr Zr Te Zr Zr Zr Te Te Te Te Te Zr Zr Te Te Te Zr Zr Te Te Te Zr Zr Te Te Te Te Te Zr Zr Zr Te Zr Zr Zr Te Zr Zr Zr Te Te Te Te Te Zr Zr Te Zr Te Te", "substrate_atoms": 192, "positions_from_the_learned_potential_A": [[-8.23, -2.18, 7.36], [-6.77, -5.17, 7.36], [-12.05, -2.97, 8.14], [-8.93, -5.98, 8.14], [-9.7, -3.66, 8.59], [-11.29, -0.66, 8.59], [-8.29, -0.71, 10.35], [-6.7, -3.71, 10.35], [-11.99, -6.0, 11.0], [-9.0, -3.0, 11.0], [-9.7, -5.29, 11.69], [-11.28, -2.29, 11.69], [-8.3, -2.3, 13.3], [-6.69, -5.3, 13.3], [-11.99, -3.0, 14.0], [-8.99, -6.0, 14.0], [-9.69, -3.7, 14.69], [-11.29, -0.7, 14.69], [-8.3, -0.7, 16.3], [-6.69, -3.7, 16.3], [-11.99, -6.0, 16.99], [-8.99, -3.0, 16.99], [-9.69, -5.3, 17.69], [-11.29, -2.3, 17.69], [-8.3, -2.3, 19.29], [-6.69, -5.3, 19.29], [-11.99, -3.0, 19.99], [-8.99, -6.0, 19.99], [-9.69, -3.7, 20.69], [-11.29, -0.7, 20.69], [-8.3, -0.7, 22.29], [-6.69, -3.7, 22.29], [-11.99, -6.0, 22.99], [-8.99, -3.0, 22.99], [-9.69, -5.3, 23.69], [-11.29, -2.3, 23.69], [-8.31, -2.3, 25.32], [-6.69, -5.29, 25.3], [-11.99, -2.99, 26.04], [-8.98, -5.99, 25.98], [-9.7, -3.7, 26.71], [-11.27, -0.71, 26.68], [-8.36, -0.75, 28.41], [-6.77, -3.73, 28.43], [-11.98, -5.98, 28.87], [-9.1, -3.01, 29.03], [-9.78, -5.28, 29.68], [-11.27, -2.19, 30.02], [-2.23, -2.18, 7.36], [-12.76, -5.17, 7.36], [-6.06, -2.97, 8.14], [-14.93, -5.98, 8.14], [-3.7, -3.66, 8.59], [-5.29, -0.66, 8.59], [-2.3, -0.71, 10.35], [-12.7, -3.71, 10.35], [-5.99, -6.0, 11.0], [-3.01, -3.0, 11.0], [-3.71, -5.29, 11.69], [-5.29, -2.29, 11.69], [-2.3, -2.3, 13.3], [-12.69, -5.3, 13.3], [-6.0, -3.0, 14.0], [-3.0, -6.0, 14.0], [-3.7, -3.7, 14.69], [-5.3, -0.7, 14.69], [-2.3, -0.7, 16.3], [-12.69, -3.7, 16.3], [-6.0, -6.0, 16.99], [-3.0, -3.0, 16.99], [-3.7, -5.3, 17.69], [-5.3, -2.3, 17.69], [-2.3, -2.3, 19.29], [-12.69, -5.3, 19.29], [-6.0, -3.0, 19.99], [-3.0, -6.0, 19.99], [-3.7, -3.7, 20.69], [-5.3, -0.7, 20.69], [-2.3, -0.7, 22.29], [-12.69, -3.7, 22.29], [-6.0, -6.0, 22.99], [-3.0, -3.0, 22.99], [-3.7, -5.3, 23.69], [-5.3, -2.3, 23.69], [-2.29, -2.31, 25.3], [-12.7, -5.27, 25.29], [-6.02, -3.01, 26.02], [-3.0, -5.98, 25.99], [-3.7, -3.69, 26.67], [-5.31, -0.72, 26.61], [-2.3, -0.69, 28.22], [-12.68, -3.65, 28.5], [-5.97, -6.03, 28.94], [-3.08, -2.95, 28.94], [-3.73, -5.22, 29.63], [-5.46, -2.25, 29.83], [-8.23, -8.17, 7.36], [-6.77, -11.17, 7.36], [-12.05, -8.97, 8.14], [-8.93, -11.97, 8.14], [-9.7, -9.66, 8.59], [-11.29, -6.66, 8.59], [-8.29, -6.7, 10.35], [-6.7, -9.7, 10.35], [-5.99, -0.01, 11.0], [-9.0, -9.0, 11.0], [-9.7, -11.28, 11.69], [-11.28, -8.29, 11.69], [-8.3, -8.3, 13.3], [-6.69, -11.29, 13.3], [-11.99, -8.99, 14.0], [-3.0, 0.0, 14.0], [-9.69, -9.69, 14.69], [-11.29, -6.69, 14.69], [-8.3, -6.69, 16.3], [-6.69, -9.69, 16.3], [-6.0, 0.0, 16.99], [-8.99, -8.99, 16.99], [-9.69, -11.29, 17.69], [-11.29, -8.3, 17.69], [-8.3, -8.3, 19.29], [-6.69, -11.29, 19.29], [-11.99, -8.99, 19.99], [-3.0, 0.0, 19.99], [-9.69, -9.69, 20.69], [-11.29, -6.69, 20.69], [-8.3, -6.69, 22.29], [-6.69, -9.69, 22.29], [-6.0, 0.0, 22.99], [-8.99, -8.99, 22.99], [-9.69, -11.29, 23.69], [-11.29, -8.3, 23.69], [-8.26, -8.27, 25.26], [-6.66, -11.31, 25.29], [-12.0, -9.0, 25.95], [-8.97, -11.98, 25.94], [-9.67, -9.68, 26.57], [-11.29, -6.68, 26.6], [-8.28, -6.67, 28.32], [-6.63, -9.68, 28.35], [-6.07, -0.05, 28.86], [-8.98, -9.02, 28.83], [-9.9, -11.24, 29.44], [-11.23, -8.26, 29.39], [-14.22, -8.17, 7.36], [-12.76, -11.17, 7.36], [-6.06, -8.97, 8.14], [-14.93, -11.97, 8.14], [-15.7, -9.66, 8.59], [-5.29, -6.66, 8.59], [-14.29, -6.7, 10.35], [-12.7, -9.7, 10.35], [-11.99, -0.01, 11.0], [-15.0, -9.0, 11.0], [-15.7, -11.28, 11.69], [-5.29, -8.29, 11.69], [-14.29, -8.3, 13.3], [-12.69, -11.29, 13.3], [-6.0, -8.99, 14.0], [-8.99, 0.0, 14.0], [-15.69, -9.69, 14.69], [-5.3, -6.69, 14.69], [-14.29, -6.69, 16.3], [-12.69, -9.69, 16.3], [0.0, 0.0, 16.99], [-14.99, -8.99, 16.99], [-15.69, -11.29, 17.69], [-5.3, -8.3, 17.69], [-14.29, -8.3, 19.29], [-12.69, -11.29, 19.29], [-6.0, -8.99, 19.99], [-8.99, 0.0, 19.99], [-15.69, -9.69, 20.69], [-5.3, -6.69, 20.69], [-14.29, -6.69, 22.29], [-12.69, -9.69, 22.29], [0.0, 0.0, 22.99], [-14.99, -8.99, 22.99], [-15.69, -11.29, 23.69], [-5.3, -8.3, 23.69], [-14.29, -8.28, 25.29], [-12.7, -11.3, 25.27], [-5.97, -8.99, 25.99], [-8.99, -0.01, 26.01], [-15.66, -9.68, 26.68], [-5.29, -6.68, 26.66], [-14.28, -6.64, 28.31], [-12.75, -9.75, 28.23], [-17.96, -11.97, 29.0], [-14.99, -8.96, 28.96], [-15.74, -11.2, 29.67], [-5.29, -8.25, 29.81], [-5.63, -1.02, 43.04], [-13.22, -6.51, 42.74], [-5.56, -3.73, 42.28], [-5.36, -6.5, 42.68], [-15.28, -7.99, 41.43], [-11.44, -8.11, 41.27], [-5.39, -10.14, 41.19], [-9.35, -10.18, 41.1], [-13.43, -10.23, 41.13], [-3.12, -3.69, 40.95], [-11.34, -3.62, 40.97], [-7.2, -1.02, 40.51], [-11.16, -0.81, 40.31], [-3.99, -0.95, 40.62], [-7.57, -3.92, 40.44], [-13.31, -5.67, 39.73], [-5.03, -5.59, 39.81], [-9.85, -5.66, 39.68], [-7.42, -7.36, 39.28], [-15.48, -10.52, 38.98], [-11.38, -10.58, 38.99], [-7.29, -10.18, 38.83], [-11.51, -7.67, 38.55], [-15.32, -7.59, 38.67], [-1.51, -1.08, 38.81], [-9.23, -1.34, 38.34], [-5.52, -1.39, 38.28], [-11.58, -3.23, 38.08], [-3.23, -3.27, 38.07], [-5.44, -4.78, 36.99], [-9.34, -4.78, 37.0], [-13.38, -10.25, 36.86], [-5.74, -7.64, 36.84], [-9.03, -7.64, 36.84], [-13.38, -5.03, 36.82], [-9.39, -10.5, 36.73], [-5.39, -10.52, 36.73], [-9.16, -0.06, 35.57], [-5.63, -0.07, 35.49], [-11.34, -1.95, 35.38], [-3.36, -1.95, 35.32], [-7.48, -2.18, 34.51], [-15.41, -7.59, 34.68], [-11.44, -7.63, 34.62], [-7.35, -5.14, 35.02], [-11.51, -4.73, 34.66], [-3.38, -4.73, 34.61], [-7.33, -7.9, 34.5], [-13.48, -9.76, 34.02], [-5.01, -9.77, 34.02], [-9.69, -9.7, 33.93], [-7.31, -11.42, 33.54], [-10.17, -2.28, 32.69], [-4.99, -2.27, 32.88], [-1.27, -2.41, 33.41], [-11.51, -11.42, 32.64], [-15.37, -11.51, 32.58], [-13.42, -5.03, 32.4], [-9.29, -4.92, 32.87], [-5.63, -5.0, 32.69], [-11.14, -6.81, 31.63], [-3.86, -6.93, 31.64], [-8.6, -8.31, 31.5], [-7.74, -10.99, 30.76], [-13.56, -8.51, 31.44], [-2.73, -1.69, 31.24]], "relaxed_positions_A": [[-8.23, -2.18, 7.36], [-6.77, -5.17, 7.36], [-12.05, -2.97, 8.14], [-8.93, -5.98, 8.14], [-9.7, -3.66, 8.59], [-11.29, -0.66, 8.59], [-8.29, -0.71, 10.35], [-6.7, -3.71, 10.35], [-11.99, -6.0, 11.0], [-9.0, -3.0, 11.0], [-9.7, -5.29, 11.69], [-11.28, -2.29, 11.69], [-8.3, -2.3, 13.3], [-6.69, -5.3, 13.3], [-11.99, -3.0, 14.0], [-8.99, -6.0, 14.0], [-9.69, -3.7, 14.69], [-11.29, -0.7, 14.69], [-8.3, -0.7, 16.3], [-6.69, -3.7, 16.3], [-11.99, -6.0, 16.99], [-8.99, -3.0, 16.99], [-9.69, -5.3, 17.69], [-11.29, -2.3, 17.69], [-8.3, -2.3, 19.29], [-6.69, -5.3, 19.29], [-11.99, -3.0, 19.99], [-8.99, -6.0, 19.99], [-9.69, -3.7, 20.69], [-11.29, -0.7, 20.69], [-8.3, -0.7, 22.29], [-6.69, -3.7, 22.29], [-11.99, -6.0, 22.99], [-8.99, -3.0, 22.99], [-9.69, -5.3, 23.69], [-11.29, -2.3, 23.69], [-8.31, -2.31, 25.31], [-6.69, -5.3, 25.3], [-11.97, -2.98, 26.02], [-8.98, -5.99, 25.97], [-9.7, -3.71, 26.7], [-11.27, -0.72, 26.7], [-8.38, -0.7, 28.38], [-6.75, -3.69, 28.4], [-11.99, -5.93, 28.88], [-9.09, -2.98, 29.0], [-9.78, -5.25, 29.67], [-11.23, -2.14, 30.06], [-2.23, -2.18, 7.36], [-12.76, -5.17, 7.36], [-6.06, -2.97, 8.14], [-14.93, -5.98, 8.14], [-3.7, -3.66, 8.59], [-5.29, -0.66, 8.59], [-2.3, -0.71, 10.35], [-12.7, -3.71, 10.35], [-5.99, -6.0, 11.0], [-3.01, -3.0, 11.0], [-3.71, -5.29, 11.69], [-5.29, -2.29, 11.69], [-2.3, -2.3, 13.3], [-12.69, -5.3, 13.3], [-6.0, -3.0, 14.0], [-3.0, -6.0, 14.0], [-3.7, -3.7, 14.69], [-5.3, -0.7, 14.69], [-2.3, -0.7, 16.3], [-12.69, -3.7, 16.3], [-6.0, -6.0, 16.99], [-3.0, -3.0, 16.99], [-3.7, -5.3, 17.69], [-5.3, -2.3, 17.69], [-2.3, -2.3, 19.29], [-12.69, -5.3, 19.29], [-6.0, -3.0, 19.99], [-3.0, -6.0, 19.99], [-3.7, -3.7, 20.69], [-5.3, -0.7, 20.69], [-2.3, -0.7, 22.29], [-12.69, -3.7, 22.29], [-6.0, -6.0, 22.99], [-3.0, -3.0, 22.99], [-3.7, -5.3, 23.69], [-5.3, -2.3, 23.69], [-2.28, -2.3, 25.29], [-12.69, -5.27, 25.29], [-6.01, -3.0, 26.01], [-3.0, -5.98, 25.98], [-3.7, -3.68, 26.67], [-5.31, -0.72, 26.63], [-2.31, -0.66, 28.25], [-12.65, -3.59, 28.51], [-5.98, -5.98, 28.91], [-3.09, -2.92, 28.95], [-3.76, -5.17, 29.64], [-5.45, -2.22, 29.82], [-8.23, -8.17, 7.36], [-6.77, -11.17, 7.36], [-12.05, -8.97, 8.14], [-8.93, -11.97, 8.14], [-9.7, -9.66, 8.59], [-11.29, -6.66, 8.59], [-8.29, -6.7, 10.35], [-6.7, -9.7, 10.35], [-5.99, -0.01, 11.0], [-9.0, -9.0, 11.0], [-9.7, -11.28, 11.69], [-11.28, -8.29, 11.69], [-8.3, -8.3, 13.3], [-6.69, -11.29, 13.3], [-11.99, -8.99, 14.0], [-3.0, 0.0, 14.0], [-9.69, -9.69, 14.69], [-11.29, -6.69, 14.69], [-8.3, -6.69, 16.3], [-6.69, -9.69, 16.3], [-6.0, 0.0, 16.99], [-8.99, -8.99, 16.99], [-9.69, -11.29, 17.69], [-11.29, -8.3, 17.69], [-8.3, -8.3, 19.29], [-6.69, -11.29, 19.29], [-11.99, -8.99, 19.99], [-3.0, 0.0, 19.99], [-9.69, -9.69, 20.69], [-11.29, -6.69, 20.69], [-8.3, -6.69, 22.29], [-6.69, -9.69, 22.29], [-6.0, 0.0, 22.99], [-8.99, -8.99, 22.99], [-9.69, -11.29, 23.69], [-11.29, -8.3, 23.69], [-8.27, -8.27, 25.26], [-6.66, -11.32, 25.29], [-11.99, -8.99, 25.95], [-8.98, -11.98, 25.95], [-9.68, -9.69, 26.58], [-11.29, -6.69, 26.62], [-8.3, -6.64, 28.31], [-6.63, -9.65, 28.33], [-6.08, -0.01, 28.87], [-8.98, -8.99, 28.84], [-9.9, -11.19, 29.51], [-11.23, -8.22, 29.42], [-14.22, -8.17, 7.36], [-12.76, -11.17, 7.36], [-6.06, -8.97, 8.14], [-14.93, -11.97, 8.14], [-15.7, -9.66, 8.59], [-5.29, -6.66, 8.59], [-14.29, -6.7, 10.35], [-12.7, -9.7, 10.35], [-11.99, -0.01, 11.0], [-15.0, -9.0, 11.0], [-15.7, -11.28, 11.69], [-5.29, -8.29, 11.69], [-14.29, -8.3, 13.3], [-12.69, -11.29, 13.3], [-6.0, -8.99, 14.0], [-8.99, 0.0, 14.0], [-15.69, -9.69, 14.69], [-5.3, -6.69, 14.69], [-14.29, -6.69, 16.3], [-12.69, -9.69, 16.3], [0.0, 0.0, 16.99], [-14.99, -8.99, 16.99], [-15.69, -11.29, 17.69], [-5.3, -8.3, 17.69], [-14.29, -8.3, 19.29], [-12.69, -11.29, 19.29], [-6.0, -8.99, 19.99], [-8.99, 0.0, 19.99], [-15.69, -9.69, 20.69], [-5.3, -6.69, 20.69], [-14.29, -6.69, 22.29], [-12.69, -9.69, 22.29], [0.0, 0.0, 22.99], [-14.99, -8.99, 22.99], [-15.69, -11.29, 23.69], [-5.3, -8.3, 23.69], [-14.29, -8.28, 25.3], [-12.7, -11.3, 25.28], [-5.97, -8.99, 25.98], [-8.99, -0.01, 25.99], [-15.67, -9.69, 26.69], [-5.28, -6.7, 26.67], [-14.29, -6.6, 28.32], [-12.74, -9.7, 28.25], [-17.97, -11.94, 29.02], [-14.98, -8.94, 28.97], [-15.75, -11.17, 29.7], [-5.3, -8.22, 29.79], [-5.66, -1.04, 43.08], [-13.24, -6.53, 42.78], [-5.59, -3.75, 42.31], [-5.38, -6.52, 42.72], [-15.3, -8.01, 41.46], [-11.47, -8.13, 41.31], [-5.42, -10.16, 41.23], [-9.38, -10.2, 41.13], [-13.46, -10.25, 41.17], [-3.14, -3.71, 40.99], [-11.37, -3.65, 41.0], [-7.23, -1.04, 40.54], [-11.18, -0.83, 40.35], [-4.02, -0.97, 40.66], [-7.6, -3.94, 40.48], [-13.34, -5.69, 39.76], [-5.05, -5.61, 39.85], [-9.88, -5.68, 39.72], [-7.44, -7.38, 39.31], [-15.5, -10.54, 39.02], [-11.41, -10.6, 39.02], [-7.32, -10.21, 38.87], [-11.53, -7.69, 38.59], [-15.35, -7.61, 38.7], [-1.53, -1.1, 38.85], [-9.25, -1.36, 38.38], [-5.55, -1.41, 38.31], [-11.6, -3.25, 38.12], [-3.25, -3.29, 38.11], [-5.46, -4.8, 37.03], [-9.36, -4.8, 37.03], [-13.41, -10.27, 36.89], [-5.77, -7.66, 36.87], [-9.06, -7.66, 36.88], [-13.41, -5.05, 36.86], [-9.41, -10.52, 36.76], [-5.4, -10.54, 36.75], [-9.16, -0.08, 35.6], [-5.67, -0.08, 35.53], [-11.41, -1.94, 35.49], [-3.38, -1.96, 35.37], [-7.48, -2.21, 34.53], [-15.43, -7.59, 34.69], [-11.46, -7.64, 34.66], [-7.39, -5.13, 35.07], [-11.54, -4.72, 34.7], [-3.34, -4.7, 34.63], [-7.36, -7.9, 34.52], [-13.49, -9.77, 34.06], [-5.04, -9.76, 34.04], [-9.72, -9.71, 33.98], [-7.34, -11.42, 33.57], [-10.17, -2.25, 32.88], [-5.03, -2.25, 32.89], [-1.27, -2.45, 33.43], [-11.55, -11.43, 32.67], [-15.35, -11.54, 32.65], [-13.45, -5.07, 32.42], [-9.31, -4.91, 32.9], [-5.64, -4.99, 32.72], [-11.17, -6.76, 31.61], [-3.9, -6.95, 31.64], [-8.6, -8.26, 31.48], [-7.72, -10.95, 30.77], [-13.61, -8.52, 31.43], [-2.72, -1.69, 31.24]], "largest_force_eV_per_A": 0.045}, "notes_on_the_results": {"warnings": ["Alone, the slab of PtAs₂ has states deep in its gap, as a face that isn't fully reconstructed does. Its bare levels, the dipole and the work may therefore be far from a real surface's, and so may the line-up where the crystals hardly bond.", "The joined cell has rearranged, moving an atom of Zr in Zr₅Te₆ by 1.5 Å, and another search could end elsewhere.", "In the joined cell, through much of the slab of Zr₅Te₆, some distances between neighbours have changed by about 0.3 Å beyond any strain, so it may no longer have the structure that is named.", "The comparison with measurements had no search of the whole zone, and took every spin–orbit shift from r²SCAN, so it doesn't test how the edges of PtAs₂ are found here."]}, "run_times": ["structure search with the learned potential PET-MAD and D3 (258 atoms): 736 s on 16 vCPUs (AMD EPYC).", "r²SCAN+rVV10 potentials and edges of a bulk crystal in our DFT code (12 atoms): 6 s on 16 vCPUs (AMD EPYC).", "HSE06 band edges of a bulk crystal in our DFT code (12 atoms): 10 s on 16 vCPUs (AMD EPYC).", "r²SCAN+rVV10 relaxation of a slab in our DFT code, 3 runs (66 to 258 atoms): 96 to 1,587 s each on 16 vCPUs (AMD EPYC, Intel Xeon).", "r²SCAN+rVV10 single point of a slab in our DFT code, 2 runs (192 to 258 atoms): 245 to 938 s each on 60 vCPUs (AMD EPYC).", "r²SCAN+rVV10 single point of a slab in our DFT code (66 atoms): 144 s on 16 vCPUs (Intel Xeon).", "HSE06 band edges of PtAs₂, at listed points and over the zone, in our DFT code (12 atoms): 17 s on 16 vCPUs (AMD EPYC)."]}